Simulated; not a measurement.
{"material": "Cmcm ScSi(010) on F-43m NbFeSb(110)", "family": "metals on semiconductors and insulators", "design": {"substrate": "NbFeSb", "film": "ScSi", "fit": 1}, "method": "One abrupt interface between two stoichiometric slabs in vacuum, at 0 K, with the film strained to the substrate. Each crystal was relaxed beforehand in r²SCAN+rVV10 in VASP. The learned potential PET-MAD ranked its faces and endings, and with D3 chose the arrangement, and but for a ferromagnet set the film's thinning and inner displacements and each slab's far face, which DFT holds as they are. r²SCAN+rVV10 in our DFT code (PAW, 480 eV, dipole correction) relaxed up to 6 Å on each side of the interface, and the same atoms of each slab alone, for up to three pairs of endings. The values are those of the pair with the highest work of separation less what its two cuts cost in the potential. Band edges are those of the unstrained bulk crystals in HSE06, plus any spin–orbit shift from r²SCAN in VASP, lined up by the atoms' potentials in each slab's middle, and followed to the interface along any field there.", "check_against_measurements": {"summary": "The barriers were compared with published measurements on 249 pairs, whatever face was measured and with a pair's two barriers related by its measured gap, and were 0.45 eV off for electrons and 0.53 for holes (root mean square), with the largest misses on wide gaps. Their differences between two substrates under one metal beat predicting none, though for electrons only narrowly without the gaps of over 5 eV, but those between two metals on one substrate didn't: they were 0.44 eV off against 0.38, though 70% of those measured at 0.2 eV or more had the right sign. The works were compared with those of 62 pairs, mostly from liquid drops on ceramics or glass and then raised by 28% (the median by which the solid metals' calculated surface energies exceed their liquids' measured surface tensions), and were 0.76 J/m² too high on average, most of all on nitrides, SiC and diamond, and their differences were worse than predicting none (1.04 against 0.54 J/m²). The dipole is unchecked. Where two metals' barriers were calculated to differ by 0.65 eV or more, the measured difference was typically a third of that, so a ranking of metals is the calculation's, and may not hold in real contacts. The 25 electron barriers that were calculated at 0.6 eV or less, with 1.5 eV or more for holes, were 0.5 eV too low on average. About a fifth of the library was added after this comparison: most of its magnets, ordered alloys and semimetals, every crystal of over 24 atoms, and those with Pr, Nd or a noble gas. Eleven electron barriers with those metals, seven of them Cr's, were then 0.77 eV off, or 0.43 without Cr on BN, which was 2.2 eV too low. Three more were stopped unfinished.", "properties": {"electron barrier": {"bar": "missed, with an error in a change of substrate of 0.63 eV, against a bar of 0.40 and 1.31 for predicting no change", "least_change_taken_as_resolved": "0.65 eV"}, "hole barrier": {"bar": "missed, with an error in a change of substrate of 0.80 eV, against a bar of 0.40 and 1.71 for predicting no change", "least_change_taken_as_resolved": "0.8 eV"}}, "failed": {"a barrier's change between two metals on one substrate": "an error of 0.44 eV, against a bar of 0.40 and 0.38 for predicting no change", "work of separation": "an error in a change of 1.04 J/m², against a bar of 0.45 and 0.54 for predicting no change"}}, "known_limit": "Against measurements of liquid metals on crystals with a gap, this method's works of separation did worse than predicting no change. They are those of ideal, clean faces, and can be many times the measured ones, above all on diamond, SiC and nitrides. Our DFT code often warns that a k-mesh, which is shifted off Γ, lacks the crystal's symmetry. For 107 bulk crystals with that warning, the HSE06 gaps were within 0.1 eV of VASP's. Its effect on the slabs is untested.", "warnings": ["Nothing tests whether the two crystals would react, or whether this interface could be grown. Other faces, endings or oxygen contents can give very different values."], "caution": "Some of these results are doubtful; see the notes after them.", "substrate": {"formula": "NbFeSb", "space_group": "F-43m", "lattice_lengths_A": [5.91, 5.91, 5.91], "face": "(110)", "cells_in_the_ending": 1, "outer_planes_before_relaxing": "NbFeSb, NbFeSb at 2.1 Å", "hse06_gap_eV": 1.26, "spin_orbit_coupling_included": true, "bare_ionisation_energy_eV": 4.71, "bare_electron_affinity_eV": 3.45}, "film": {"formula": "ScSi", "space_group": "Cmcm", "lattice_lengths_A": [3.986, 9.885, 3.663], "face": "(010)", "cells_in_the_ending": 1, "outer_planes_before_relaxing": "Sc, Si at 0.6 Å, Si at 2.2 Å, Sc at 2.8 Å", "bare_work_function_eV": 2.72}, "fit": "5 cells of ScSi(010) on 3 of NbFeSb(110), with [100] along [1-10], in 74.1 Å² and 159 atoms; the film is strained by +4.9% and −3.2% in the plane and −0.2% along its normal", "values": {"electron_barrier_eV": 0.7, "hole_barrier_eV": 0.56, "work_of_separation_J_per_m2": 2.41, "shortest_distance_across_A": 2.44, "interface_dipole_eV": -1.43}, "standard_errors": {}, "definitions": {"electron_barrier_eV": "The substrate's conduction edge less the Fermi level.", "hole_barrier_eV": "The Fermi level less the substrate's valence edge.", "work_of_separation_J_per_m2": "The energy to part the interface into two relaxed slabs, with the film still strained.", "shortest_distance_across_A": "The shortest distance between an atom of the substrate and one of the film.", "interface_dipole_eV": "How far joining raises the film's levels against the substrate's, from where a common vacuum level puts them."}, "search": ["the learned potential PET-MAD, with D3's dispersion, relaxed 32 placings, and has a work of separation of 2.73 J/m² for this one", "NbFeSb ends, before relaxing and in one cell of its face, in NbFeSb, NbFeSb at 2.1 Å", "ScSi ends, before relaxing and in one cell of its face, in Sc, Si at 0.6 Å, Si at 2.2 Å, Sc at 2.8 Å"], "other_endings": [], "bonding": "shortest distance across 2.44 Å (Sc–Fe, the film's atom first); contacts within 1.17 times their covalent radii and 0.7 Å of both atoms' shortest: Sc–Fe 6.7 per nm² at 2.44–3.22 Å, Si–Nb 4.0 per nm² at 2.74–2.92 Å, Si–Sb 1.3 per nm² at 2.91 Å, Sc–Sb 5.4 per nm² at 3.06–3.10 Å, Sc–Nb 5.4 per nm² at 3.12–3.17 Å", "structure": {"cell_A": [[4.179, 0.0, 0.0], [0.0, 17.731, 0.0], [0.0, 0.0, 50.4]], "symbols": "Nb Fe Sb Nb Fe Sb Nb Fe Sb Nb Fe Sb Nb Fe Sb Nb Fe Sb Nb Fe Sb Nb Fe Sb Nb Fe Sb Nb Fe Sb Nb Fe Sb Nb Fe Sb Nb Fe Sb Nb Fe Sb Nb Fe Sb Nb Fe Sb Nb Fe Sb Nb Fe Sb Nb Fe Sb Nb Fe Sb Nb Fe Sb Nb Fe Sb Nb Fe Sb Nb Fe Sb Nb Fe Sb Nb Fe Sb Nb Fe Sb Nb Fe Sb Nb Fe Sb Nb Fe Sb Nb Fe Sb Nb Fe Sb Nb Fe Sb Sc Si Si Sc Sc Si Si Sc Sc Si Si Sc Sc Si Si Sc Sc Si Si Sc Sc Si Si Sc Sc Si Si Sc Sc Si Si Sc Sc Si Si Sc Sc Si Si Sc Sc Si Si Sc Sc Si Si Sc Sc Si Si Sc Sc Si Si Sc Sc Si Si Sc", "substrate_atoms": 99, "positions_from_the_learned_potential_A": [[4.18, 0.05, 7.63], [2.09, 1.48, 7.69], [4.18, 3.04, 7.34], [2.09, 2.96, 9.54], [0.0, 4.49, 9.6], [2.09, 0.0, 9.67], [0.0, 0.02, 11.73], [2.09, 1.49, 11.74], [4.18, 2.97, 11.67], [2.09, 2.96, 13.79], [0.0, 4.43, 13.79], [2.09, 5.91, 13.79], [0.0, 0.0, 15.88], [2.09, 1.48, 15.88], [0.0, 2.96, 15.88], [2.09, 2.96, 17.97], [0.0, 4.43, 17.97], [2.09, 0.0, 17.97], [0.0, 0.0, 20.06], [2.09, 1.48, 20.06], [0.0, 2.96, 20.06], [2.09, 2.96, 22.15], [0.0, 4.43, 22.15], [2.09, 0.0, 22.15], [0.0, 17.73, 24.25], [2.09, 1.48, 24.22], [4.18, 2.95, 24.23], [2.09, 2.97, 26.3], [4.18, 4.46, 26.29], [2.09, 0.0, 26.33], [4.18, 0.23, 28.48], [2.09, 1.54, 28.31], [4.18, 3.09, 28.43], [4.18, 5.96, 7.63], [2.09, 7.39, 7.69], [4.18, 8.95, 7.34], [2.09, 8.87, 9.54], [0.0, 10.4, 9.6], [2.09, 5.91, 9.67], [0.0, 5.93, 11.73], [2.09, 7.4, 11.74], [4.18, 8.88, 11.67], [2.09, 8.87, 13.79], [0.0, 10.34, 13.79], [2.09, 11.82, 13.79], [0.0, 5.91, 15.88], [2.09, 7.39, 15.88], [0.0, 8.87, 15.88], [2.09, 8.87, 17.97], [0.0, 10.34, 17.97], [2.09, 5.91, 17.97], [0.0, 5.91, 20.06], [2.09, 7.39, 20.06], [0.0, 8.87, 20.06], [2.09, 8.87, 22.15], [0.0, 10.34, 22.15], [2.09, 5.91, 22.15], [4.18, 5.92, 24.24], [2.09, 7.4, 24.23], [0.0, 8.87, 24.24], [2.09, 8.9, 26.34], [0.0, 10.36, 26.3], [2.09, 5.92, 26.33], [4.18, 6.01, 28.46], [2.09, 7.38, 28.39], [0.0, 8.96, 28.46], [4.18, 11.88, 7.63], [2.09, 13.3, 7.69], [4.18, 14.86, 7.34], [2.09, 14.78, 9.54], [0.0, 16.31, 9.6], [2.09, 11.82, 9.67], [0.0, 11.84, 11.73], [2.09, 13.31, 11.74], [4.18, 14.79, 11.67], [2.09, 14.78, 13.79], [0.0, 16.25, 13.79], [2.09, 17.73, 13.79], [0.0, 11.82, 15.88], [2.09, 13.3, 15.88], [0.0, 14.78, 15.88], [2.09, 14.78, 17.97], [0.0, 16.25, 17.97], [2.09, 11.82, 17.97], [0.0, 11.82, 20.06], [2.09, 13.3, 20.06], [0.0, 14.78, 20.06], [2.09, 14.78, 22.15], [0.0, 16.25, 22.15], [2.09, 11.82, 22.15], [0.0, 11.83, 24.24], [2.09, 13.31, 24.22], [4.18, 14.78, 24.25], [2.09, 14.81, 26.35], [4.18, 16.28, 26.33], [2.09, 11.82, 26.31], [4.18, 11.93, 28.49], [2.09, 13.32, 28.28], [4.18, 14.91, 28.53], [2.08, 1.0, 43.06], [4.17, 2.77, 42.68], [4.17, 0.99, 41.05], [2.08, 2.77, 40.48], [4.17, 0.99, 38.3], [2.08, 2.77, 37.75], [2.08, 0.99, 36.13], [4.17, 2.77, 35.59], [2.08, 1.02, 33.37], [4.17, 2.78, 32.72], [4.17, 0.88, 31.22], [2.08, 2.7, 30.59], [2.08, 4.54, 43.06], [4.17, 6.32, 42.68], [4.17, 4.54, 41.05], [2.08, 6.31, 40.48], [4.17, 4.54, 38.3], [2.08, 6.31, 37.75], [2.08, 4.54, 36.13], [4.17, 6.31, 35.59], [2.08, 4.51, 33.33], [4.17, 6.28, 32.91], [4.17, 4.67, 31.08], [2.09, 6.45, 30.76], [2.08, 8.09, 43.06], [4.17, 9.86, 42.68], [4.17, 8.09, 41.05], [2.08, 9.86, 40.48], [4.17, 8.09, 38.3], [2.08, 9.86, 37.75], [2.08, 8.09, 36.13], [4.17, 9.86, 35.59], [2.08, 8.11, 33.41], [4.17, 9.9, 32.87], [4.17, 8.08, 31.42], [2.08, 9.77, 30.55], [2.08, 11.63, 43.06], [4.17, 13.41, 42.68], [4.17, 11.63, 41.05], [2.08, 13.4, 40.48], [4.17, 11.63, 38.3], [2.08, 13.41, 37.75], [2.08, 11.63, 36.13], [4.17, 13.41, 35.59], [2.08, 11.61, 33.4], [4.17, 13.34, 32.89], [4.17, 11.63, 31.21], [2.08, 13.41, 30.72], [2.08, 15.18, 43.06], [4.17, 16.95, 42.68], [4.17, 15.18, 41.05], [2.08, 16.95, 40.48], [4.17, 15.18, 38.3], [2.08, 16.95, 37.75], [2.08, 15.18, 36.13], [4.17, 16.95, 35.59], [2.08, 15.16, 33.4], [4.17, 16.97, 32.91], [4.17, 15.17, 31.43], [2.08, 16.9, 30.62]], "relaxed_positions_A": [[4.18, 0.05, 7.63], [2.09, 1.48, 7.69], [4.18, 3.04, 7.34], [2.09, 2.96, 9.54], [0.0, 4.49, 9.6], [2.09, 0.0, 9.67], [0.0, 0.02, 11.73], [2.09, 1.49, 11.74], [4.18, 2.97, 11.67], [2.09, 2.96, 13.79], [0.0, 4.43, 13.79], [2.09, 5.91, 13.79], [0.0, 0.0, 15.88], [2.09, 1.48, 15.88], [0.0, 2.96, 15.88], [2.09, 2.96, 17.97], [0.0, 4.43, 17.97], [2.09, 0.0, 17.97], [0.0, 0.0, 20.06], [2.09, 1.48, 20.06], [0.0, 2.96, 20.06], [2.09, 2.96, 22.15], [0.0, 4.43, 22.15], [2.09, 0.0, 22.15], [-0.0, 17.72, 24.25], [2.09, 1.47, 24.25], [4.18, 2.95, 24.23], [2.09, 2.96, 26.31], [4.18, 4.43, 26.32], [2.09, -0.02, 26.34], [4.18, 0.18, 28.46], [2.09, 1.49, 28.35], [4.18, 3.04, 28.41], [4.18, 5.96, 7.63], [2.09, 7.39, 7.69], [4.18, 8.95, 7.34], [2.09, 8.87, 9.54], [0.0, 10.4, 9.6], [2.09, 5.91, 9.67], [0.0, 5.93, 11.73], [2.09, 7.4, 11.74], [4.18, 8.88, 11.67], [2.09, 8.87, 13.79], [0.0, 10.34, 13.79], [2.09, 11.82, 13.79], [0.0, 5.91, 15.88], [2.09, 7.39, 15.88], [0.0, 8.87, 15.88], [2.09, 8.87, 17.97], [0.0, 10.34, 17.97], [2.09, 5.91, 17.97], [0.0, 5.91, 20.06], [2.09, 7.39, 20.06], [0.0, 8.87, 20.06], [2.09, 8.87, 22.15], [0.0, 10.34, 22.15], [2.09, 5.91, 22.15], [4.18, 5.9, 24.25], [2.09, 7.38, 24.25], [-0.0, 8.85, 24.23], [2.09, 8.89, 26.31], [-0.0, 10.34, 26.29], [2.09, 5.9, 26.36], [4.18, 6.01, 28.51], [2.09, 7.39, 28.41], [-0.0, 8.92, 28.4], [4.18, 11.88, 7.63], [2.09, 13.3, 7.69], [4.18, 14.86, 7.34], [2.09, 14.78, 9.54], [0.0, 16.31, 9.6], [2.09, 11.82, 9.67], [0.0, 11.84, 11.73], [2.09, 13.31, 11.74], [4.18, 14.79, 11.67], [2.09, 14.78, 13.79], [0.0, 16.25, 13.79], [2.09, 17.73, 13.79], [0.0, 11.82, 15.88], [2.09, 13.3, 15.88], [0.0, 14.78, 15.88], [2.09, 14.78, 17.97], [0.0, 16.25, 17.97], [2.09, 11.82, 17.97], [0.0, 11.82, 20.06], [2.09, 13.3, 20.06], [0.0, 14.78, 20.06], [2.09, 14.78, 22.15], [0.0, 16.25, 22.15], [2.09, 11.82, 22.15], [-0.0, 11.82, 24.23], [2.09, 13.31, 24.23], [4.18, 14.78, 24.25], [2.09, 14.78, 26.34], [4.18, 16.27, 26.37], [2.09, 11.8, 26.31], [4.18, 11.9, 28.48], [2.09, 13.29, 28.28], [4.18, 14.81, 28.49], [2.09, 1.01, 43.06], [4.18, 2.78, 42.68], [4.18, 1.01, 41.06], [2.09, 2.78, 40.49], [4.18, 1.01, 38.3], [2.09, 2.78, 37.76], [2.09, 1.01, 36.14], [4.18, 2.78, 35.59], [2.09, 1.01, 33.35], [4.18, 2.78, 32.71], [4.18, 0.91, 31.18], [2.09, 2.72, 30.63], [2.09, 4.56, 43.06], [4.18, 6.33, 42.68], [4.18, 4.56, 41.06], [2.09, 6.33, 40.49], [4.18, 4.56, 38.3], [2.09, 6.33, 37.76], [2.09, 4.56, 36.14], [4.18, 6.33, 35.59], [2.09, 4.52, 33.31], [4.18, 6.29, 32.92], [4.18, 4.67, 31.11], [2.09, 6.43, 30.79], [2.09, 8.1, 43.06], [4.18, 9.88, 42.68], [4.18, 8.1, 41.06], [2.09, 9.87, 40.49], [4.18, 8.1, 38.3], [2.09, 9.88, 37.76], [2.09, 8.1, 36.14], [4.18, 9.87, 35.59], [2.09, 8.1, 33.42], [4.18, 9.89, 32.85], [4.18, 8.07, 31.37], [2.09, 9.79, 30.52], [2.09, 11.65, 43.06], [4.18, 13.42, 42.68], [4.18, 11.65, 41.06], [2.09, 13.42, 40.49], [4.18, 11.65, 38.3], [2.09, 13.42, 37.76], [2.09, 11.65, 36.14], [4.18, 13.42, 35.59], [2.09, 11.62, 33.38], [4.18, 13.34, 32.86], [4.18, 11.62, 31.2], [2.09, 13.39, 30.73], [2.09, 15.2, 43.06], [4.18, 16.97, 42.68], [4.18, 15.19, 41.06], [2.09, 16.97, 40.49], [4.18, 15.19, 38.3], [2.09, 16.97, 37.76], [2.09, 15.19, 36.14], [4.18, 16.97, 35.59], [2.09, 15.17, 33.37], [4.18, 16.99, 32.89], [4.18, 15.18, 31.38], [2.09, 16.94, 30.63]], "largest_force_eV_per_A": 0.041}, "notes_on_the_results": {"warnings": ["Alone, the slab of NbFeSb has states deep in its gap, as a face that isn't fully reconstructed does. Its bare levels, the dipole and the work may therefore be far from a real surface's."]}, "run_times": ["structure search with the learned potential PET-MAD and D3 (159 atoms): 225 s on 16 vCPUs (AMD EPYC).", "r²SCAN+rVV10 potentials and edges of a bulk crystal in our DFT code (3 atoms): 3 s on 16 vCPUs (AMD EPYC).", "HSE06 band edges of a bulk crystal in our DFT code (3 atoms): 11 s on 16 vCPUs (AMD EPYC).", "r²SCAN+rVV10 relaxation of a slab in our DFT code, 3 runs (60 to 159 atoms): 51 to 651 s each on 16 vCPUs (AMD EPYC, Intel Xeon).", "r²SCAN+rVV10 single point of a slab in our DFT code, 3 runs (60 to 159 atoms): 68 to 454 s each on 16 vCPUs (AMD EPYC)."]}